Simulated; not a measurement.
{"series": "Diffusion of Mn in place of Co, with one Co vacancy, along grain boundaries of CoAl (CsCl type)", "what_changes": "the boundary", "about": "These values are gathered from the members' own records, and the series may have further members that aren't given here. A pair of members is compared in the methods that have both. The methods disagree on it if two put it in opposite orders, each by more than any stated margin, and it's otherwise too close to tell if one is within that margin. Signs are counted likewise. A percentage is null where the mean size is within the margin. Agreement between methods doesn't show that they're right.", "quantities": [{"quantity": "migration barrier in the easiest direction, in eV", "methods_and_checks": ["Each migration barrier counts from the lowest state in its own cell, so a boundary that binds the mover can have a higher one than the crystal and still carry more. A migration barrier leaves out the cost of forming the defect. Antisites weren't sought beside a guest, while one of the host's own defects stands for any small group that was found with that atom less or more. Too few measurements could be compared to pass or fail our migration barriers in conducting compounds. The mean error of r²SCAN was 1.56 eV for 3 loosely measured activation energies of guests in films of TiN (205% of their size, with all of ours too high). Such measurements disagree widely, and a film may have open gaps between its grains."], "members": [{"member": "Σ3 (112)[1-10] symmetric tilt boundary"}, {"member": "Σ5 (310)[001] symmetric tilt boundary"}, {"member": "Σ9 (221)[1-10] symmetric tilt boundary"}]}, {"quantity": "segregation energy of the lowest state, in eV (negative where it's bound)", "methods_and_checks": ["Each migration barrier counts from the lowest state in its own cell, so a boundary that binds the mover can have a higher one than the crystal and still carry more. A migration barrier leaves out the cost of forming the defect. Antisites weren't sought beside a guest, while one of the host's own defects stands for any small group that was found with that atom less or more. Too few measurements could be compared to pass or fail our migration barriers in conducting compounds. The mean error of r²SCAN was 1.56 eV for 3 loosely measured activation energies of guests in films of TiN (205% of their size, with all of ours too high). Such measurements disagree widely, and a film may have open gaps between its grains."], "members": [{"member": "Σ3 (112)[1-10] symmetric tilt boundary"}, {"member": "Σ5 (310)[001] symmetric tilt boundary"}, {"member": "Σ9 (221)[1-10] symmetric tilt boundary"}]}, {"quantity": "migration barrier in the easiest direction less the perfect crystal's, in eV", "methods_and_checks": ["Each migration barrier counts from the lowest state in its own cell, so a boundary that binds the mover can have a higher one than the crystal and still carry more. A migration barrier leaves out the cost of forming the defect. Antisites weren't sought beside a guest, while one of the host's own defects stands for any small group that was found with that atom less or more. Too few measurements could be compared to pass or fail our migration barriers in conducting compounds. The mean error of r²SCAN was 1.56 eV for 3 loosely measured activation energies of guests in films of TiN (205% of their size, with all of ours too high). Such measurements disagree widely, and a film may have open gaps between its grains."], "members": [{"member": "Σ3 (112)[1-10] symmetric tilt boundary"}, {"member": "Σ5 (310)[001] symmetric tilt boundary"}, {"member": "Σ9 (221)[1-10] symmetric tilt boundary"}]}, {"quantity": "activation energy of that mover's dilute flux in the easiest direction less the perfect crystal's, in eV (with the segregation energy counted)", "methods_and_checks": ["Each migration barrier counts from the lowest state in its own cell, so a boundary that binds the mover can have a higher one than the crystal and still carry more. A migration barrier leaves out the cost of forming the defect. Antisites weren't sought beside a guest, while one of the host's own defects stands for any small group that was found with that atom less or more. Too few measurements could be compared to pass or fail our migration barriers in conducting compounds. The mean error of r²SCAN was 1.56 eV for 3 loosely measured activation energies of guests in films of TiN (205% of their size, with all of ours too high). Such measurements disagree widely, and a film may have open gaps between its grains."], "members": [{"member": "Σ3 (112)[1-10] symmetric tilt boundary"}, {"member": "Σ5 (310)[001] symmetric tilt boundary"}, {"member": "Σ9 (221)[1-10] symmetric tilt boundary"}]}]}